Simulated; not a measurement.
{"reaction": "ReCl5 + CH3OH → Re(CH3O)Cl4 + HCl", "what": "Protolysis in the gas: the CH3O of CH3OH takes the place of Cl on Re, and that leaves with its H.", "about": "One reaction of two uncharged molecules in the gas. The first is a precursor for atomic layer or chemical vapour deposition, a fragment of one or the product of its earlier exchanges, and the other a co-reactant, etchant, by-product or radical that it may meet. Such reactions run where doses overlap, and are only analogues of those on a surface. The reaction was listed by rule, so the same pair may react faster in another way, and its molecules may never have been made. Each is taken as a monomer, though some, such as BH3 and many of Al's, dimerise. Formulas show which atoms are joined, and no multiple bonds.", "method": {"program": "PySCF 2.15.1, in Gaussian basis sets with density fitting. Elements beyond Kr have scalar-relativistic core potentials, and lighter ones no relativity.", "search": "The learned potential OrbMol-v2 searched each molecule's shapes, conformers and spins. It sought the path from random guesses with the bonds half made, and by drawing the free molecules together, and followed each saddle down on both sides. Isomers of one complex are taken to interconvert freely.", "structures": "The lowest few forms of each molecule and the lowest path's saddles were relaxed in ωB97X-D3(BJ), in def2-TZVP with def2-SVP on C and H. So were that path's intermediates, and the reactants' complex and the deepest one where the potential binds them by over 34 kJ/mol, in one whole spin. That functional also gave the harmonic vibrations (by finite differences), the dipoles, the Mayer bond orders and the Hirshfeld charges, whose free atoms are spherical, spin-restricted Hartree–Fock ones. A structure that is marked as repeated is ωB97X-V's instead, as are its vibrations.", "energies": "Single points on those structures in def2-TZVPD, with no counterpoise correction. ωB97M-V is the main method, and each molecule has the spin that is lowest in it. Open shells are unrestricted, and so is a singlet saddle, pair's complex or molecule with a partly filled d shell, where ωB97X-D3(BJ) finds that lower. Those states were tested for stability only in that functional, from which the others start. The d⁰ molecules of Cr, Ru and Os were tested too, unless a doubt says otherwise, but are taken as open shells only where all four functionals prefer that by 8 kJ/mol or more, since exact exchange favours it. Other singlet molecules are restricted and untested. r²SCAN has no exact exchange, and usually puts barriers too low. Spin–orbit coupling is left out, but for the levels of free O, OH and halogen atoms, which are from separate first-order PBE0 runs in our DFT code.", "CCSD(T)": "On restricted Hartree–Fock orbitals with a frozen core, in def2-TZVPP, plus MP2's change on going to def2-QZVPP. It isn't extrapolated to a complete basis. Transition metals' outer s and p shells, and the d shells of Ga to Br and In to I, are correlated in these valence bases with no counterpoise correction, which overbinds their saddles and complexes (by up to 26 kJ/mol, or 39%, in a few tests in MP2).", "thermal_terms": "Ideal gases at 1 bar, of rigid rotors with unscaled harmonic vibrations, each in one conformer. The entropy of modes under about 100 cm⁻¹ is damped by Grimme's formula. All the methods share these terms.", "rates": "Transition-state theory from the free reactants over each saddle, with Eckart's tunnelling. That is in series with their meeting, as hard spheres 5 Å across, and with the products' parting, by detailed balance with such a meeting (or for a single product, with its falling apart at kT/h). They're forward rates, in the limit of high pressure, with any complex in a steady state. An error of 10 kJ/mol changes one eightfold at 300 °C. The shared entropies' error can be tenfold too, and isn't in the spread."}, "known_errors": ["Against measurements on small molecules, ωB97M-V missed three of our five marks. Its reaction enthalpies are off by 7 kJ/mol on average (8%) in 27 cases with no transition metal, which passed, and by 20 (24%) in 14 with one, which missed. Its 16 rates of abstraction are off threefold on average, which passed. Its 12 other rates are off twentyfold, and their changes between like cases by 106%, which missed. The worst are its only two of transition metals: Ti(NMe2)4 with NH3 is ten million times too slow, for no known reason, and Fe(CO)4 with H2, which changes spin, 20,000 times too fast. Its 20 activation energies are off by 7 kJ/mol (42%), which missed. In that order CCSD(T), which lacks that Ti case, is off by 6%, 16%, elevenfold, eightfold and 21%. Four more cases have no calculated rate. Nearly all the rates are of silanes and germanes, and none is of Mo, W, Ru, Rh or Ir, nor of an exchange between centres, a silylation, an addition to an oxo or a transfer of O.", "In 47 random cases with a rate, most of them small, a separate search from other random starts gave one over ten times higher in 1 (2%), by 300,000 times, and over ten times lower in 2.", "DFT refines only the potential's lowest saddle for a stage, unless that fails. "], "molecules": {"ReCl5": {"spin": "triplet", "other_spins_over_it_kJ_mol": {"singlet, as one determinant that mixes spins (⟨S²⟩ is 1.00 in ωB97M-V), so the pure spin's gap can be twice this": {"ωB97M-V": 32.3, "PW6B95-D3(BJ)": 27.5, "PBE0-D3(BJ)": 29.9, "r²SCAN-D4": 32.7}}, "reacting_bonds": ["Re–Cl 2.29 Å, order 1.04"], "charges_e": ["Re +0.46"], "dipole_D": 0.01, "symmetry_number": 6}, "CH3OH": {"spin": "singlet", "reacting_bonds": ["H–O 0.96 Å, order 0.98"], "dipole_D": 1.78, "symmetry_number": 1}, "Re(CH3O)Cl4": {"spin": "triplet", "other_spins_over_it_kJ_mol": {"singlet, as one determinant that mixes spins (⟨S²⟩ is 0.96 in ωB97M-V), so the pure spin's gap can be twice this": {"ωB97M-V": 31.4, "PW6B95-D3(BJ)": 27.3, "PBE0-D3(BJ)": 30.0, "r²SCAN-D4": 33.3}}, "reacting_bonds": ["Re–O 1.81 Å, order 1.25"], "charges_e": ["Re +0.53"], "dipole_D": 3.01, "symmetry_number": 1}, "HCl": {"spin": "singlet", "reacting_bonds": ["H–Cl 1.28 Å, order 0.99"], "dipole_D": 1.26, "symmetry_number": 1}}, "reaction_enthalpy_at_298_K_kJ_mol": {"ωB97M-V": -30.5, "PW6B95-D3(BJ)": -22.9, "PBE0-D3(BJ)": -22.0, "r²SCAN-D4": -29.4, "CCSD(T)": -33.1, "range": "11.1 kJ/mol, 40% of their mean size", "signs": "agree"}, "of_which_zero_point_kJ_mol": -8.8, "reaction_entropy_at_298_K_J_mol_K": -10.8, "ωB97M-V_reaction_free_energy_at_1_bar_kJ_mol": {"100 °C": -26.4, "200 °C": -25.3, "300 °C": -24.4, "400 °C": -23.6}, "paths": [{"whole_spin": "triplet", "tries": 192, "path": "The lowest found. A lower one may exist.", "stages": [{"saddle_between": "the reactants' complex and the products' complex, by descents in DFT", "imaginary_mode_cm-1": "830i", "enthalpy_over_the_free_reactants_at_298_K_kJ_mol": {"ωB97M-V": -2.8, "PW6B95-D3(BJ)": 2.7, "PBE0-D3(BJ)": -4.0, "r²SCAN-D4": -20.9, "CCSD(T)": -5.0, "range": "23.6 kJ/mol, of values near zero", "signs": "differ"}, "of_which_zero_point_kJ_mol": -8.4, "entropy_at_298_K_J_mol_K": -160.6, "parting": ["Re–Cl 2.54 Å, order 0.51", "H–O 1.39 Å, order 0.24"], "forming": ["Re–O 1.95 Å, order 0.84", "H–Cl 1.44 Å, order 0.68"], "charge_on_the_first_reactants_atoms_e": -0.11, "spin_on_them": 1.98, "structure_Å": "Re 0.00 0.00 0.00; Cl -0.23 1.63 1.56; Cl 0.31 -1.62 1.52; Cl 2.48 0.58 -0.09; Cl 0.37 -1.59 -1.63; Cl -2.22 -0.13 -0.26; C -0.24 1.35 -2.73; H -1.34 1.38 -2.65; H 0.13 2.26 -3.22; H 0.06 0.45 -3.30; O 0.33 1.29 -1.43; H 1.67 1.23 -1.08"}]}], "rates": {"°C": [100, 200, 300, 400], "log10_rate_constant_cm3_per_molecule_and_s": {"ωB97M-V": [-14.4, -14.3, -14.2, -14.1], "PW6B95-D3(BJ)": [-15.0, -14.8, -14.7, -14.5], "PBE0-D3(BJ)": [-14.3, -14.2, -14.1, -14.0], "r²SCAN-D4": [-11.9, -12.3, -12.6, -12.7], "CCSD(T)": [-14.1, -14.1, -14.0, -13.9], "range": [3.1, 2.5, 2.1, 1.8]}, "ωB97M-V_log10_chance_per_collision": [-5.0, -5.0, -4.9, -4.9], "ωB97M-V_limited_at_300_°C_by": "a saddle", "ωB97M-V_tunnelling_factor_at_the_highest_saddle": [1.0, 1.0, 1.0, 1.0]}, "doubts": ["An open 5d shell has strong spin–orbit coupling, which is left out, and can move these energies by tens of kJ/mol."], "run_times": ["search over shapes, conformers and spins, with the learned potential OrbMol-v2, 4 runs (2 to 10 atoms): 10 to 65 s each on 4 vCPUs (AMD EPYC, Intel Xeon).", "ωB97X-D3(BJ) relaxations and vibrations, and single points in four functionals, in PySCF (6 atoms): 3,505 s on 16 vCPUs (AMD EPYC).", "ωB97X-D3(BJ) relaxations and vibrations, and single points in four functionals, in PySCF, 2 runs (2 to 6 atoms): 8 to 31 s each on 4 vCPUs (AMD EPYC).", "ωB97X-D3(BJ) relaxations and vibrations, and single points in four functionals, in PySCF (10 atoms): 4,004 s on 8 vCPUs (Intel Xeon).", "search for a reaction's path, with the learned potential OrbMol-v2, 2 runs (12 atoms): 270 to 456 s each on 16 vCPUs (AMD EPYC).", "ωB97X-D3(BJ) saddle search and vibrations, and single points in four functionals, in PySCF (12 atoms): 3,910 s on 8 vCPUs (AMD EPYC).", "ωB97X-D3(BJ) relaxation of a complex, its vibrations, and single points in four functionals, in PySCF (12 atoms): 4,313 s on 8 vCPUs (AMD EPYC).", "ωB97X-V relaxation of a complex, its vibrations, and single points in four functionals, in PySCF (12 atoms): 2,043 s on 32 vCPUs (AMD EPYC).", "CCSD(T) in a triple-zeta basis, and MP2 in that and a quadruple-zeta one, in PySCF, 2 runs (10 to 12 atoms): 9,130 to 21,667 s each on 32 vCPUs (AMD EPYC).", "CCSD(T) in a triple-zeta basis, and MP2 in that and a quadruple-zeta one, in PySCF (6 atoms): 4,475 s on 16 vCPUs (AMD EPYC).", "CCSD(T) in a triple-zeta basis, and MP2 in that and a quadruple-zeta one, in PySCF, 2 runs (2 to 6 atoms): 4 to 21 s each on 4 vCPUs (AMD EPYC)."]}